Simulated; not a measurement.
{"formula": "La2Cu7In3", "space_group": "P2/m", "property": "Bader charges", "method": {"name": "r²SCAN, with Bader's analysis of the density", "program": "our DFT code", "known_error": "In our tests on over 100 crystals, our DFT code's and VASP's mean charges of an element differed by 0.01 e in the median, and by about 0.3 e at most, in perchlorates, where our DFT code's match a calculation with all the electrons."}, "notes": ["Sites are numbered by element in the order of the structure's list, and are given only where an element's atoms differ by 0.05 e or more.", "A Bader charge is not an oxidation state: in a salt it's usually smaller, and in an alloy it also counts how the atoms share the space.", "Our own script averages the atoms' charges, and gives any maximum of the density on a bond between two like atoms of a non-metal or metalloid to those atoms.", "Electrons between the atoms, as in an electride, count as an atom's unless the density has a maximum there."], "structure": {"cell": {"a": 5.32, "b": 4.297, "c": 9.629, "beta": 92.13}, "sites": [["La", "2m", 0.2641, 0, 0.2453], ["Cu", "1b", 0, 0.5, 0], ["Cu", "1e", 0.5, 0.5, 0], ["Cu", "1f", 0, 0.5, 0.5], ["Cu", "2m", 0.2106, 0, 0.5731], ["Cu", "2m", 0.2477, 0, 0.9389], ["In", "1h", 0.5, 0.5, 0.5], ["In", "2n", 0.2259, 0.5, 0.7609]], "relaxed_in": "r²SCAN", "starting_structure": "a guess, made by putting other elements into another crystal's structure, and relaxing or resizing it with learned potentials"}, "values": {"mean_charges_e": {"La": 1.44, "Cu": -0.34, "In": -0.18}, "charges_of_unlike_sites_e": {"Cu1": -0.31, "Cu2": -0.3, "Cu3": -0.33, "Cu4": -0.38, "Cu5": -0.33}, "mean_basin_volumes_Å3": {"La": 22.6, "Cu": 15.6, "In": 21.9}}, "ground_state": {"method": "r²SCAN", "program": "our DFT code", "energy_above_hull_meV_per_atom": 44, "magnetic_order": "none"}, "run_times": {"this_property": ["Our DFT code, r²SCAN single point with Bader charges (12 atoms, 432 k-points): 54 s on 16 vCPUs (Intel Xeon)."]}}